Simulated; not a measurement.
{"material": "R-3m Ge₄As₂Te₇(0001) on C2/m MnPS₃(001)", "family": "junctions of semiconductors and insulators", "design": {"substrate": "MnPS3", "film": "Ge4As2Te7", "fit": 1}, "method": "One abrupt interface between two stoichiometric slabs in vacuum, at 0 K, with the film strained to the substrate. The bulk runs that line the slabs up are on that build too, but HSE06's edges are from an earlier one, and keep the places that they have there against the middle of r²SCAN+rVV10's gap. Indices are on the axes of each space group's standard setting. Each crystal was relaxed beforehand in r²SCAN+rVV10 in VASP. The learned potential PET-MAD ranked its faces and endings, and with D3 chose the arrangement, and but for magnetic metals and some other magnets set the film's thinning and inner displacements and each slab's far face, which DFT at first holds as they are. On earlier builds of our DFT code (PAW, 480 eV, dipole correction), r²SCAN+rVV10 first relaxed up to 6 Å on each side of the interface, and the same atoms of each slab alone, for up to three pairs of endings. The reported pair is the one that then had the highest work of separation less the cost of its two cuts, which is the potential's less what the bare slabs gain in DFT. Our DFT code's own optimiser moved every atom of the film, in the joined cell and alone, and the substrate's outer layers in the joined cell. The bare substrate stayed as it was. In the joined cell and the film alone the film also started from the evenly strained crystal's heights, and the lower result counts. Band edges are those of the unstrained bulk crystals in HSE06, plus any spin–orbit shift, lined up by the atoms' potentials in each slab's middle, and followed to the interface along any field there. The spin–orbit shifts of Ge₄As₂Te₇ are HSE06's own, on that build. They're how far the whole zone's edges move, against the mean potential, when the coupling is turned on.", "check_against_measurements": {"summary": "The valence offsets were compared with published measurements on 103 pairs, whatever face was measured, and the conduction offsets on 40, many of them derived from measured gaps. They were 0.91 and 0.93 eV off (root mean square). Half of the valence offsets were within 0.38 eV, but 19 missed by over 1 eV, and the worst by 3.9 eV. Sorted afterwards, those with a face that is said to be made neutral by a partly filled plane, or with a warning of a field, did no better than predicting no change, and those with a gap of over 6 eV were about 1.2 eV off. The work and the dipole are unchecked. About a fifth of the library was added after this comparison: most of its magnets, ordered alloys and semimetals, every crystal of over 24 atoms, and those with Pr, Nd or a noble gas.", "properties": {"valence offset": {"bar": "missed, with a mean error in a change of 0.92 eV, against a bar of 0.35 and 1.76 for predicting no change", "least_change_taken_as_resolved": "0.95 eV"}, "conduction offset": {"bar": "missed, with a mean error in a change of 0.70 eV, against a bar of 0.35 and 1.42 for predicting no change", "least_change_taken_as_resolved": "0.95 eV"}}}, "known_limit": "Our DFT code often warns that a k-mesh, which is shifted off Γ, lacks the crystal's symmetry. For 107 bulk crystals with that warning, the HSE06 gaps were within 0.1 eV of VASP's. Its effect on the slabs is untested.", "warnings": ["HSE06 can miss a magnet's gap by over 1 eV. It makes those of iron(III)'s and chromium(III)'s oxides too wide, and those of manganese(II)'s compounds too narrow.", "Nothing tests how far the two crystals would react in time, or whether this interface could be grown. Other faces, endings or oxygen contents can give very different values."], "caution": "Some of these results are doubtful; see the notes after them.", "substrate": {"formula": "MnPS3", "space_group": "C2/m", "lattice_lengths_A": [6.027, 10.438, 6.794], "face": "(001)", "cells_in_the_ending": 1, "outer_planes_before_relaxing": "S₃, P at 0.5 Å, Mn₂ at 1.6 Å, P at 2.7 Å", "on_the_relaxed_bare_face": "each element's outermost atom lies at a depth of 0.0 Å for S, 0.5 Å for P and 1.6 Å for Mn", "space_group_note": "The group is that without the spins. The cell was relaxed in a magnetic order of lower symmetry.", "hse06_gap_eV": 2.95, "r2scan_rvv10_gap_without_spin_orbit_coupling_eV": 1.91, "spin_orbit_coupling_included": false, "bare_ionisation_energy_eV": 6.66, "bare_electron_affinity_eV": 3.71}, "film": {"formula": "Ge4As2Te7", "space_group": "R-3m", "lattice_lengths_A": [4.142, 4.142, 70.963], "face": "(0001)", "cells_in_the_ending": 1, "outer_planes_before_relaxing": "Te, As at 1.5 Å", "on_the_relaxed_bare_face": "each element's outermost atom lies at a depth of 0.0 Å for Te, 1.6 Å for As and 5.3 Å for Ge", "note": "The lattice lengths are the unstrained crystal's, and the bare levels the strained film's.", "hse06_gap_eV": 0.12, "r2scan_rvv10_gap_without_spin_orbit_coupling_eV": 0.11, "spin_orbit_coupling_included": true, "bare_ionisation_energy_eV": 4.3, "bare_electron_affinity_eV": 4.18}, "fit": "7 cells of Ge₄As₂Te₇(0001) on 3 of MnPS₃(001), with [5-4-10] along [010], in 94.4 Å² and 181 atoms; the film is strained by −4.7% and −4.8% in the plane, and started at +5.6% along its normal", "values": {"valence_offset_eV": null, "conduction_offset_eV": null, "work_of_separation_J_per_m2": null, "shortest_distance_across_A": 3.71, "interface_dipole_eV": null, "alignment": null}, "standard_errors": {}, "definitions": {"valence_offset_eV": "The film's valence edge less the substrate's.", "conduction_offset_eV": "The film's conduction edge less the substrate's.", "work_of_separation_J_per_m2": "The energy to part the interface into two relaxed slabs, with the film still strained.", "shortest_distance_across_A": "The shortest distance between an atom of the substrate and one of the film.", "interface_dipole_eV": "How far joining raises the film's levels against the substrate's, from where a common vacuum level puts them."}, "search": ["MnPS₃ ends, before relaxing and in one cell of its face, in S₃, P at 0.5 Å, Mn₂ at 1.6 Å, P at 2.7 Å", "Ge₄As₂Te₇ ends, before relaxing and in one cell of its face, in Te, As at 1.5 Å", "the potential has no spin, and was given Mg in place of Mn", "in the search, magnetic MnPS₃ kept its bulk's structure throughout"], "other_endings": [], "bonding": "shortest distance across 3.71 Å (Te–S, the film's atom first); contacts within 1.17 times their covalent radii and 0.7 Å of both atoms' shortest: none", "magnetism": ["bulk MnPS₃ is antiferromagnetic, with 4.4 µB on Mn, which came lowest from 10 collinear starts in VASP's r²SCAN before it was relaxed, though another nearly ties with it; longer and non-collinear orders weren't tried, and the real crystal's may differ", "in our DFT code, by Hirshfeld's partition and not in VASP's spheres, its magnetic atoms nearest the interface have 4.4 µB on Mn, against 4.4 µB on Mn at the bare face; inside the slab they have 4.4 µB on Mn", "MnPS₃'s cells are counted as magnetic ones, and its slab's moments needn't cancel", "with spins started as in the bulk, the joined cell has 0.0 µB, and its parts 0.0"], "moments_of_the_structures_atoms_bohr_magnetons": [-0.0, -0.0, 0.0, 0.0, 4.41, -4.41, 0.0, -0.0, 0.0, -0.0, -0.0, 0.0, 0.0, 0.0, 4.4, -4.4, 0.0, -0.0, 0.0, -0.0, -0.0, 0.0, -0.0, -0.0, 4.4, -4.39, -0.0, -0.0, 0.0, 0.0, -0.0, -0.0, 0.0, 0.0, 4.41, -4.41, 0.0, -0.0, 0.0, -0.0, -0.0, 0.0, 0.0, -0.0, 4.4, -4.4, 0.0, -0.0, 0.0, -0.0, -0.0, -0.0, 0.0, 0.0, 4.4, -4.4, -0.0, -0.0, 0.0, 0.0, -0.0, -0.0, 0.0, 0.0, 4.41, -4.41, 0.0, -0.0, 0.0, -0.0, -0.0, 0.0, 0.0, -0.0, 4.4, -4.4, 0.0, -0.0, 0.0, -0.0, -0.0, 0.0, 0.0, -0.0, 4.4, -4.4, -0.0, 0.0, -0.0, -0.0, -0.0, -0.0, -0.0, -0.0, -0.0, -0.0, -0.0, -0.0, 0.0, -0.0, -0.0, -0.0, 0.0, -0.0, -0.0, -0.0, -0.0, -0.0, -0.0, 0.0, -0.0, -0.0, -0.0, -0.0, 0.0, -0.0, -0.0, -0.0, -0.0, -0.0, -0.0, -0.0, -0.0, -0.0, -0.0, -0.0, 0.0, -0.0, -0.0, -0.0, -0.0, -0.0, -0.0, -0.0, -0.0, -0.0, -0.0, -0.0, -0.0, -0.0, -0.0, -0.0, -0.0, -0.0, -0.0, -0.0, -0.0, -0.0, -0.0, -0.0, -0.0, -0.0, -0.0, 0.0, -0.0, -0.0, -0.0, -0.0, -0.0, 0.0, -0.0, -0.0, -0.0, -0.0, -0.0, 0.0, 0.0, -0.0, -0.0, -0.0, -0.0, -0.0, 0.0, -0.0, -0.0, -0.0, 0.0, -0.0, 0.0, -0.0, -0.0], "structure": {"cell_A": [[0.0, 10.438, 0.0], [-9.041, 5.219, 0.0], [0.0, 0.0, 56.0]], "symbols": "S S S P Mn Mn P S S S S S S P Mn Mn P S S S S S S P Mn Mn P S S S S S S P Mn Mn P S S S S S S P Mn Mn P S S S S S S P Mn Mn P S S S S S S P Mn Mn P S S S S S S P Mn Mn P S S S S S S P Mn Mn P S S S Te As Te Ge Te Ge Te Ge Te Ge Te As Te Te As Te Ge Te Ge Te Ge Te Ge Te As Te Te As Te Ge Te Ge Te Ge Te Ge Te As Te Te As Te Ge Te Ge Te Ge Te Ge Te As Te Te As Te Ge Te Ge Te Ge Te Ge Te As Te Te As Te Ge Te Ge Te Ge Te Ge Te As Te Te As Te Ge Te Ge Te Ge Te Ge Te As Te", "substrate_atoms": 90, "positions_from_the_learned_potential_A": [[-9.02, 13.96, 7.29], [-3.0, 6.92, 7.29], [-8.95, 10.44, 7.3], [-6.99, 10.44, 7.81], [-3.98, 8.69, 8.91], [-0.96, 6.96, 8.91], [-0.96, 10.44, 10.01], [-5.03, 10.44, 10.52], [-7.97, 12.13, 10.53], [-1.94, 8.74, 10.53], [-4.02, 8.74, 13.79], [-1.01, 6.92, 13.79], [-6.96, 10.44, 13.8], [-1.98, 5.22, 14.31], [-1.99, 8.69, 15.41], [-8.01, 12.18, 15.41], [-5.0, 10.44, 16.5], [-3.04, 10.44, 17.02], [-2.97, 6.92, 17.02], [-8.99, 13.96, 17.02], [-2.03, 8.74, 20.29], [-8.06, 12.13, 20.29], [-1.96, 5.22, 20.3], [-9.04, 10.44, 20.81], [0.0, 8.69, 21.9], [-3.01, 6.96, 21.9], [-3.02, 10.44, 23.0], [-1.06, 10.44, 23.51], [-0.98, 6.92, 23.52], [-3.99, 8.74, 23.52], [-6.01, 8.74, 7.29], [-9.02, 6.92, 7.29], [-5.93, 5.22, 7.3], [-3.97, 5.22, 7.81], [-0.96, 3.48, 8.91], [-6.99, 6.96, 8.91], [-6.99, 10.44, 10.01], [-2.02, 5.22, 10.52], [-4.95, 6.92, 10.53], [-7.97, 8.74, 10.53], [-1.01, 3.52, 13.79], [-7.04, 6.92, 13.79], [-3.95, 5.22, 13.8], [-8.01, 5.22, 14.31], [-8.01, 8.69, 15.41], [-5.0, 6.96, 15.41], [-1.99, 5.22, 16.5], [-0.03, 5.22, 17.02], [-8.99, 6.92, 17.02], [-5.98, 8.74, 17.02], [-8.06, 8.74, 20.29], [-5.05, 6.92, 20.29], [-7.99, 5.22, 20.3], [-6.02, 5.22, 20.81], [-6.03, 8.69, 21.9], [0.0, 1.74, 21.9], [-0.0, 5.22, 23.0], [-7.08, 10.44, 23.51], [-7.01, 6.92, 23.52], [-0.98, 3.52, 23.52], [-3.0, 3.52, 7.29], [-6.01, 12.13, 7.29], [-2.92, 10.44, 7.3], [-0.96, 10.44, 7.81], [-6.99, 13.91, 8.91], [-3.98, 12.18, 8.91], [-3.98, 5.22, 10.01], [-8.04, 5.22, 10.52], [-1.94, 1.7, 10.53], [-4.95, 3.52, 10.53], [-7.04, 13.96, 13.79], [-4.02, 12.13, 13.79], [-0.93, 10.44, 13.8], [-5.0, 10.44, 14.31], [-5.0, 3.48, 15.41], [-1.99, 1.74, 15.41], [-8.02, 5.22, 16.5], [-6.06, 5.22, 17.02], [-5.98, 12.13, 17.02], [-2.97, 3.52, 17.02], [-5.05, 3.52, 20.29], [-2.03, 1.7, 20.29], [-4.97, 10.44, 20.3], [-3.01, 10.44, 20.81], [-3.01, 3.48, 21.9], [-6.03, 12.18, 21.9], [-6.03, 5.22, 23.0], [-4.07, 5.22, 23.51], [-3.99, 12.13, 23.52], [-7.01, 13.96, 23.52], [-8.85, 15.01, 48.71], [-4.12, 11.26, 47.05], [-1.96, 10.54, 45.21], [-2.39, 2.31, 43.37], [-4.1, 11.3, 41.66], [-1.95, 10.54, 39.71], [-2.38, 2.37, 38.04], [-4.09, 11.3, 35.96], [-1.94, 10.59, 34.3], [-3.66, 9.09, 32.28], [-4.08, 11.34, 30.61], [-1.92, 10.57, 28.61], [-6.23, 12.09, 26.98], [-3.68, 9.05, 48.71], [-7.99, 10.51, 47.05], [-5.83, 9.79, 45.21], [-6.27, 12.0, 43.37], [-7.98, 10.55, 41.66], [-5.83, 9.79, 39.71], [-6.25, 12.06, 38.04], [-7.97, 10.56, 35.96], [-5.81, 9.84, 34.3], [-7.53, 8.34, 32.28], [-7.96, 10.59, 30.62], [-5.82, 9.84, 28.6], [-1.09, 6.09, 27.02], [-1.1, 6.07, 48.71], [-5.41, 7.53, 47.05], [-3.25, 6.81, 45.21], [-3.68, 9.02, 43.37], [-5.4, 7.57, 41.66], [-3.24, 6.81, 39.71], [-3.67, 9.08, 38.04], [-5.39, 7.58, 35.96], [-3.23, 6.86, 34.3], [-4.95, 5.36, 32.28], [-5.38, 7.61, 30.61], [-3.23, 6.85, 28.64], [-7.54, 8.37, 26.98], [-4.97, 5.32, 48.71], [-0.24, 1.57, 47.05], [-7.12, 6.07, 45.21], [-7.56, 8.27, 43.37], [-0.23, 1.6, 41.66], [-7.12, 6.07, 39.71], [-7.54, 8.34, 38.04], [-0.22, 1.61, 35.96], [-7.1, 6.11, 34.3], [-8.83, 15.05, 32.28], [-0.21, 1.65, 30.64], [-7.1, 6.11, 28.6], [-2.36, 2.4, 26.99], [-2.39, 2.34, 48.71], [-6.7, 14.24, 47.05], [-4.54, 3.08, 45.21], [-4.98, 5.29, 43.37], [-6.69, 14.28, 41.66], [-4.54, 3.08, 39.71], [-4.96, 5.35, 38.04], [-6.68, 14.29, 35.96], [-4.52, 3.13, 34.3], [-6.24, 12.07, 32.28], [-6.67, 3.88, 30.61], [-4.52, 3.11, 28.59], [-8.81, 15.06, 26.99], [-6.27, 12.03, 48.71], [-1.54, 8.28, 47.05], [-8.42, 12.78, 45.21], [-8.85, 14.98, 43.37], [-1.52, 8.31, 41.66], [-8.41, 12.78, 39.71], [-8.83, 15.05, 38.04], [-1.51, 8.32, 35.96], [-8.4, 12.82, 34.3], [-1.08, 6.1, 32.28], [-1.51, 8.35, 30.61], [-8.38, 12.82, 28.6], [-3.63, 9.12, 27.03], [-7.56, 8.3, 48.71], [-2.83, 4.55, 47.05], [-0.67, 3.83, 45.21], [-1.1, 6.03, 43.37], [-2.81, 4.59, 41.66], [-0.66, 3.83, 39.71], [-1.08, 6.1, 38.04], [-2.8, 4.59, 35.96], [-0.65, 3.88, 34.3], [-2.37, 2.38, 32.28], [-2.8, 4.63, 30.61], [-0.65, 3.86, 28.6], [-4.98, 5.4, 27.02]], "relaxed_positions_A": [[-9.02, 13.96, 7.29], [-3.0, 6.92, 7.29], [-8.95, 10.44, 7.3], [-6.99, 10.44, 7.81], [-3.98, 8.69, 8.91], [-0.96, 6.96, 8.91], [-0.96, 10.44, 10.01], [-5.03, 10.44, 10.52], [-7.97, 12.13, 10.53], [-1.94, 8.74, 10.53], [-4.02, 8.74, 13.79], [-1.01, 6.92, 13.79], [-6.96, 10.44, 13.8], [-1.98, 5.22, 14.31], [-1.99, 8.69, 15.41], [-8.01, 12.18, 15.41], [-5.0, 10.44, 16.5], [-3.04, 10.44, 17.02], [-2.97, 6.92, 17.02], [-8.99, 13.96, 17.02], [-2.03, 8.74, 20.27], [-8.06, 12.13, 20.28], [-1.96, 5.21, 20.28], [-9.04, 10.43, 20.8], [0.0, 8.7, 21.9], [-3.02, 6.96, 21.86], [-3.02, 10.43, 23.0], [-1.07, 10.43, 23.54], [-0.99, 6.93, 23.49], [-4.01, 8.72, 23.48], [-6.01, 8.74, 7.29], [-9.02, 6.92, 7.29], [-5.93, 5.22, 7.3], [-3.97, 5.22, 7.81], [-0.96, 3.48, 8.91], [-6.99, 6.96, 8.91], [-6.99, 10.44, 10.01], [-2.02, 5.22, 10.52], [-4.95, 6.92, 10.53], [-7.97, 8.74, 10.53], [-1.01, 3.52, 13.79], [-7.04, 6.92, 13.79], [-3.95, 5.22, 13.8], [-8.01, 5.22, 14.31], [-8.01, 8.69, 15.41], [-5.0, 6.96, 15.41], [-1.99, 5.22, 16.5], [-0.03, 5.22, 17.02], [-8.99, 6.92, 17.02], [-5.98, 8.74, 17.02], [-8.06, 8.72, 20.29], [-5.06, 6.91, 20.27], [-8.0, 5.22, 20.3], [-6.03, 5.21, 20.8], [-6.04, 8.69, 21.89], [-0.01, 1.74, 21.92], [-0.0, 5.22, 23.0], [-7.08, 10.44, 23.53], [-7.0, 6.9, 23.53], [-0.98, 3.53, 23.54], [-3.0, 3.52, 7.29], [-6.01, 12.13, 7.29], [-2.92, 10.44, 7.3], [-0.96, 10.44, 7.81], [-6.99, 13.91, 8.91], [-3.98, 12.18, 8.91], [-3.98, 5.22, 10.01], [-8.04, 5.22, 10.52], [-1.94, 1.7, 10.53], [-4.95, 3.52, 10.53], [-7.04, 13.96, 13.79], [-4.02, 12.13, 13.79], [-0.93, 10.44, 13.8], [-5.0, 10.44, 14.31], [-5.0, 3.48, 15.41], [-1.99, 1.74, 15.41], [-8.02, 5.22, 16.5], [-6.06, 5.22, 17.02], [-5.98, 12.13, 17.02], [-2.97, 3.52, 17.02], [-5.05, 3.51, 20.28], [-2.03, 1.7, 20.29], [-4.98, 10.44, 20.28], [-3.01, 10.44, 20.8], [-3.02, 3.46, 21.9], [-6.03, 12.17, 21.9], [-6.02, 5.21, 23.0], [-4.05, 5.21, 23.48], [-4.0, 12.12, 23.53], [-7.0, 13.95, 23.53], [-8.64, 15.05, 48.5], [-3.91, 11.29, 46.91], [-1.75, 10.58, 44.98], [-2.18, 2.35, 43.23], [-3.9, 11.34, 41.39], [-1.75, 10.57, 39.61], [-2.17, 2.4, 37.8], [-3.9, 11.33, 35.99], [-1.73, 10.61, 34.21], [-3.46, 9.11, 32.38], [-3.88, 11.36, 30.61], [-1.74, 10.6, 28.69], [-6.03, 12.11, 27.09], [-3.47, 9.08, 48.5], [-7.78, 10.55, 46.91], [-5.63, 9.83, 44.98], [-6.06, 12.04, 43.23], [-7.77, 10.59, 41.4], [-5.62, 9.83, 39.61], [-6.05, 12.09, 37.8], [-7.77, 10.58, 35.99], [-5.61, 9.87, 34.21], [-7.35, 8.37, 32.38], [-7.76, 10.61, 30.62], [-5.61, 9.86, 28.69], [-0.88, 6.12, 27.12], [-0.89, 6.1, 48.5], [-5.2, 7.56, 46.9], [-3.04, 6.85, 44.98], [-3.47, 9.06, 43.23], [-5.19, 7.61, 41.39], [-3.04, 6.84, 39.6], [-3.46, 9.11, 37.8], [-5.19, 7.6, 36.0], [-3.03, 6.88, 34.2], [-4.75, 5.39, 32.38], [-5.18, 7.63, 30.62], [-3.03, 6.87, 28.75], [-7.33, 8.39, 27.08], [-4.76, 5.36, 48.5], [-0.03, 1.6, 46.91], [-6.92, 6.11, 44.98], [-7.35, 8.31, 43.22], [-0.02, 1.64, 41.4], [-6.91, 6.1, 39.61], [-7.34, 8.36, 37.8], [-0.02, 1.63, 36.01], [-6.9, 6.14, 34.21], [-8.62, 15.09, 32.37], [-0.01, 1.67, 30.66], [-6.9, 6.13, 28.68], [-2.16, 2.42, 27.09], [-2.18, 2.37, 48.5], [-6.49, 14.28, 46.91], [-4.34, 3.12, 44.98], [-4.76, 5.33, 43.23], [-6.48, 14.32, 41.4], [-4.33, 3.11, 39.61], [-4.76, 5.38, 37.8], [-6.48, 14.3, 35.99], [-4.32, 3.16, 34.22], [-6.05, 12.09, 32.36], [-6.46, 3.9, 30.61], [-4.32, 3.13, 28.69], [-8.62, 15.09, 27.09], [-6.06, 12.07, 48.5], [-1.33, 8.31, 46.91], [-8.21, 12.82, 44.98], [-8.64, 15.02, 43.22], [-1.32, 8.35, 41.4], [-8.21, 12.81, 39.6], [-8.63, 15.07, 37.8], [-1.31, 8.34, 36.0], [-8.19, 12.84, 34.21], [-0.88, 6.13, 32.38], [-1.3, 8.38, 30.62], [-8.18, 12.84, 28.69], [-3.43, 9.14, 27.12], [-7.35, 8.34, 48.5], [-2.62, 4.58, 46.91], [-0.46, 3.87, 44.98], [-0.89, 6.07, 43.23], [-2.61, 4.63, 41.39], [-0.46, 3.86, 39.6], [-0.88, 6.13, 37.8], [-2.61, 4.61, 36.0], [-0.45, 3.9, 34.21], [-2.16, 2.39, 32.38], [-2.59, 4.64, 30.62], [-0.45, 3.89, 28.68], [-4.76, 5.41, 27.12]], "largest_force_eV_per_A": 0.019}, "notes_on_the_results": {"warnings": ["Spin–orbit coupling may close or invert Ge₄As₂Te₇'s gap, so its edges may be out by a few tenths of an eV.", "The film is thin, and has vacuum above it, so one under an electrode could keep more polarisation. Where the cell is wide enough, it may have lost its field by splitting into columns that are polarised in opposite directions, in a pattern that depends on the cell and can differ between the joined cell and the film alone. The comparison with measurements had nearly rigid films, and doesn't test a freed one.", "In r²SCAN+rVV10 the joined cell has next to no gap, so charge may have passed between the crystals, which can keep the film polarised there. Its structure and bonding are less sure for that.", "The comparison with measurements had no search of the whole zone, and took every spin–orbit shift from r²SCAN, so it doesn't test how the edges of Ge₄As₂Te₇ are found here."], "why_null": "Values of valence_offset_eV, conduction_offset_eV, work_of_separation_J_per_m2, interface_dipole_eV and alignment that aren't known to be sound are left out."}, "run_times": ["structure search with the learned potential PET-MAD and D3 (181 atoms): 211 s on 16 vCPUs (AMD EPYC).", "r²SCAN+rVV10 potentials and edges of a bulk crystal in our DFT code, 2 runs (10 to 13 atoms): 8 to 22 s each on 16 vCPUs (AMD EPYC).", "HSE06 band edges of a bulk crystal in our DFT code, 2 runs (10 to 13 atoms): 43 to 52 s each on 16 vCPUs (AMD EPYC).", "r²SCAN+rVV10 relaxation of a slab in our DFT code, 3 runs (90 to 181 atoms): 71 to 1,268 s each on 16 vCPUs (AMD EPYC, Intel Xeon).", "r²SCAN+rVV10 single point of a slab in our DFT code, 3 runs (90 to 181 atoms): 40 to 555 s each on 16 vCPUs (AMD EPYC, Intel Xeon).", "r²SCAN+rVV10 single point of a slab, with spin, in our DFT code, 3 runs (181 atoms): 274 to 1,065 s each on 16 vCPUs (AMD EPYC, Intel Xeon).", "r²SCAN+rVV10 single point of a slab, with spin, in our DFT code (90 atoms): 80 s on 8 vCPUs (AMD EPYC).", "r²SCAN+rVV10 single point of a slab in our DFT code, 3 runs (91 atoms): 72 to 85 s each on 8 vCPUs (AMD EPYC).", "potentials and band edges of a bulk crystal in our DFT code, in r²SCAN+rVV10, 2 runs (10 to 13 atoms): 8 to 9 s each on 16 vCPUs (AMD EPYC, Intel Xeon).", "r²SCAN+rVV10 relaxation of a slab in our DFT code, by its own optimiser, 4 runs (91 to 181 atoms): 54 to 479 s each on 32 vCPUs (AMD EPYC).", "HSE06 band edges of MnPS₃, at listed points and over the zone, in our DFT code (10 atoms): 30 s on 16 vCPUs (AMD EPYC).", "HSE06 band edges of Ge₄As₂Te₇, at listed points and over the zone, in our DFT code (13 atoms): 103 s on 16 vCPUs (AMD EPYC).", "HSE06 band edges of Ge₄As₂Te₇ over the zone, without and with spin–orbit coupling, each started from r²SCAN, in our DFT code (13 atoms): 436 s on 16 vCPUs (Intel Xeon)."]}